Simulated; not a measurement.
{"series": "Bi clusters on bare InP(110)", "what_changes": "the number of atoms", "about": "These values are gathered from the members' own records, and the series may have further members that aren't given here. A pair of members is compared in the methods that have both. The methods disagree on it if two put it in opposite orders, each by more than any stated margin, and it's otherwise too close to tell if one is within that margin. Signs are counted likewise. A percentage is null where the mean size is within the margin. Agreement between methods doesn't show that they're right.", "quantities": [{"quantity": "heaped less flat, for the whole cluster (positive if flat is lower), in eV", "methods_and_checks": ["Slab DFT in our DFT code, on the lowest flat and heaped clusters that a search with learned potentials and DFT found. Each semilocal method relaxed those, and any hybrid's or VASP's values are single points. A positive binding is a gain. One that breaks or much stretches a bond of the slab counts as reacted, and is used only where no other was found, or where most clusters react. A cluster is heaped if an atom sits on top of others, or stands over 1.2 Å above one and clearly further from the slab, so an upright one counts. Any other is called flat, and can be tilted, puckered or even three-dimensional. Either may be a saddle. This method missed our own marks against measurements. In r²SCAN+rVV10, dimers' binding on metals had a median error of 47% (0.09 eV; always guessing the measured median gives 34%), too strong in 6 of 14, with the right sign in 10 of 11 changes over 0.1 eV. Lone atoms' binding, nearly all on metals, had a median error of 26% (0.53 eV; always guessing the measured median gives 15%), too strong in 21 of 26, with the right sign in 48 of 62 changes over 0.1 eV. Whether the flat cluster of six is the lower gave the observed wetting in 50 of 59 pairs, and wrongly said 'wets' in 9 and 'does not wet' in 0, while guessing that metals alone are wetted gets 50. No nitride, silica or passivated face was among these. The search can miss a form's lowest cluster, and the slab, its mesh or a sheet's cell can be too small. A search of twice the effort from another seed, on 25 random pairs whose surface mostly stays intact, ended over 0.1 eV lower for 8 of 129 structures and as much higher for 1 (by at most 1.2 eV, or 11% of that one's binding against free atoms). It found 6 forms that the first hadn't, and missed 3. With a denser mesh (and a metal one layer thicker) or a wider sheet, the binding per atom of 12 clusters of four against free atoms moved by at most 0.09 eV (2%). Heaped less flat moved by at most 0.11 eV (10% of its mean size), but for one case whose new search missed the lowest heap, by 2.0 eV."], "members": [{"member": "2 atoms", "r²SCAN+rVV10": 0.89, "PBEsol": 1.16, "rev-vdW-DF2": 0.99, "HSE06+D3(BJ)": 1.03}, {"member": "3 atoms", "r²SCAN+rVV10": 0.78, "PBEsol": 0.68, "rev-vdW-DF2": 0.6}, {"member": "4 atoms", "r²SCAN+rVV10": 0.51, "PBEsol": 0.43, "rev-vdW-DF2": 0.46, "HSE06+D3(BJ)": 0.54}, {"member": "5 atoms", "note": "Its own record lists doubts.", "r²SCAN+rVV10": 0.01, "PBEsol": 0.01, "rev-vdW-DF2": 0.08}, {"member": "6 atoms", "note": "Its flat form's atoms differ in height by 0.8 Å, so that form isn't a level layer. Its own record lists doubts.", "r²SCAN+rVV10": -0.34, "PBEsol": -0.32, "rev-vdW-DF2": -0.29, "HSE06+D3(BJ)": -0.37}], "agreement": {"margin": 0.05, "all methods": {"on_each_member's_sign": {"agree": 4, "disagree": 0, "too_close_to_tell": 1}, "on_each_pair's_order": {"agree": 10, "disagree": 0}}, "PBEsol against r²SCAN+rVV10": {"on_each_member's_sign": {"agree": 4, "disagree": 0, "too_close_to_tell": 1}, "on_each_pair's_order": {"agree": 10, "disagree": 0}, "mean_difference": 0.022, "mean_absolute_difference_as_percent_of_the_mean_size": 18.6, "mean_absolute_difference_in_changes_between_members_as_percent_of_their_mean_size": 26.0}, "rev-vdW-DF2 against r²SCAN+rVV10": {"on_each_member's_sign": {"agree": 4, "disagree": 0, "too_close_to_tell": 1}, "on_each_pair's_order": {"agree": 10, "disagree": 0}, "mean_difference": -0.002, "mean_absolute_difference_as_percent_of_the_mean_size": 17.8, "mean_absolute_difference_in_changes_between_members_as_percent_of_their_mean_size": 21.1}, "HSE06+D3(BJ) against r²SCAN+rVV10": {"on_each_member's_sign": {"agree": 3, "disagree": 0}, "on_each_pair's_order": {"agree": 3, "disagree": 0}, "mean_difference": 0.0467, "mean_absolute_difference_as_percent_of_the_mean_size": 11.5, "mean_absolute_difference_in_changes_between_members_as_percent_of_their_mean_size": 13.8}}}, {"quantity": "binding of the last atom, against a lone adatom, in eV", "methods_and_checks": ["Slab DFT in our DFT code, on the lowest flat and heaped clusters that a search with learned potentials and DFT found. Each semilocal method relaxed those, and any hybrid's or VASP's values are single points. A positive binding is a gain. One that breaks or much stretches a bond of the slab counts as reacted, and is used only where no other was found, or where most clusters react. A cluster is heaped if an atom sits on top of others, or stands over 1.2 Å above one and clearly further from the slab, so an upright one counts. Any other is called flat, and can be tilted, puckered or even three-dimensional. Either may be a saddle. This method missed our own marks against measurements. In r²SCAN+rVV10, dimers' binding on metals had a median error of 47% (0.09 eV; always guessing the measured median gives 34%), too strong in 6 of 14, with the right sign in 10 of 11 changes over 0.1 eV. Lone atoms' binding, nearly all on metals, had a median error of 26% (0.53 eV; always guessing the measured median gives 15%), too strong in 21 of 26, with the right sign in 48 of 62 changes over 0.1 eV. Whether the flat cluster of six is the lower gave the observed wetting in 50 of 59 pairs, and wrongly said 'wets' in 9 and 'does not wet' in 0, while guessing that metals alone are wetted gets 50. No nitride, silica or passivated face was among these. The search can miss a form's lowest cluster, and the slab, its mesh or a sheet's cell can be too small. A search of twice the effort from another seed, on 25 random pairs whose surface mostly stays intact, ended over 0.1 eV lower for 8 of 129 structures and as much higher for 1 (by at most 1.2 eV, or 11% of that one's binding against free atoms). It found 6 forms that the first hadn't, and missed 3. With a denser mesh (and a metal one layer thicker) or a wider sheet, the binding per atom of 12 clusters of four against free atoms moved by at most 0.09 eV (2%). Heaped less flat moved by at most 0.11 eV (10% of its mean size), but for one case whose new search missed the lowest heap, by 2.0 eV."], "members": [{"member": "2 atoms", "r²SCAN+rVV10": 0.52, "PBEsol": 0.68, "rev-vdW-DF2": 0.5, "HSE06+D3(BJ)": 0.62}, {"member": "3 atoms", "r²SCAN+rVV10": 0.91, "PBEsol": 0.79, "rev-vdW-DF2": 0.8}, {"member": "4 atoms", "r²SCAN+rVV10": 1.51, "PBEsol": 1.61, "rev-vdW-DF2": 1.58}, {"member": "5 atoms", "note": "Its own record lists doubts.", "r²SCAN+rVV10": 0.41, "PBEsol": 0.39, "rev-vdW-DF2": 0.39}, {"member": "6 atoms", "note": "Its flat form's atoms differ in height by 0.8 Å, so that form isn't a level layer. Its own record lists doubts.", "r²SCAN+rVV10": 1.17, "PBEsol": 1.22, "rev-vdW-DF2": 1.06}], "agreement": {"margin": 0.05, "all methods": {"on_each_member's_sign": {"agree": 5, "disagree": 0}, "on_each_pair's_order": {"agree": 10, "disagree": 0}}, "PBEsol against r²SCAN+rVV10": {"on_each_member's_sign": {"agree": 5, "disagree": 0}, "on_each_pair's_order": {"agree": 10, "disagree": 0}, "mean_difference": 0.034, "mean_absolute_difference_as_percent_of_the_mean_size": 10.0, "mean_absolute_difference_in_changes_between_members_as_percent_of_their_mean_size": 23.9}, "rev-vdW-DF2 against r²SCAN+rVV10": {"on_each_member's_sign": {"agree": 5, "disagree": 0}, "on_each_pair's_order": {"agree": 10, "disagree": 0}, "mean_difference": -0.038, "mean_absolute_difference_as_percent_of_the_mean_size": 7.3, "mean_absolute_difference_in_changes_between_members_as_percent_of_their_mean_size": 15.8}}}]}